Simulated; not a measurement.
{"series": "Li in silicides, between the sites", "what_changes": "the host", "about": "These values are gathered from the members' own records, and the series may have further members that aren't given here. A pair of members is compared in the methods that have both. The methods disagree on it if two put it in opposite orders, each by more than any stated margin, and it's otherwise too close to tell if one is within that margin. Signs are counted likewise. A percentage is null where the mean size is within the margin. Agreement between methods doesn't show that they're right.", "quantities": [{"quantity": "the solution energy from the guest's element, in eV", "methods_and_checks": [{"for": ["C49 TiSi₂", "TiSi", "TiSi₂", "Ti₅Si₃", "CoSi₂", "NiSi", "NiSi₂", "Ni₂Si", "Ni₃Si", "ZrSi₂", "NbSi₂", "MoSi₂", "Mo₃Si", "CsCl-type RuSi", "RhSi", "Pd₂Si", "TaSi₂", "WSi₂", "IrSi"], "about": "Calculated in the DFT code at 0 K, at r²SCAN's structures, which began from a learned potential's search. The other methods are single points. These solution energies haven't been checked against measurements."}, {"for": ["VSi₂", "CoSi"], "about": "The other methods are single points. These solution energies haven't been checked against measurements."}], "members": [{"member": "C49 TiSi₂", "r²SCAN": 2.02, "PBEsol": 2.06, "RPBE": 1.95, "optB86b-vdW": 1.94}, {"member": "TiSi", "r²SCAN": 2.78, "PBEsol": 2.69, "RPBE": 2.68, "optB86b-vdW": 2.65}, {"member": "TiSi₂", "r²SCAN": 2.46, "PBEsol": 2.47, "RPBE": 2.39, "optB86b-vdW": 2.33}, {"member": "Ti₅Si₃", "r²SCAN": 1.98, "PBEsol": 1.88, "RPBE": 1.87, "optB86b-vdW": 1.84}, {"member": "VSi₂"}, {"member": "CoSi"}, {"member": "CoSi₂", "r²SCAN": -0.16, "PBEsol": -0.24, "RPBE": -0.13, "optB86b-vdW": -0.18}, {"member": "NiSi", "r²SCAN": 1.62, "PBEsol": 1.54, "RPBE": 1.5, "optB86b-vdW": 1.48}, {"member": "NiSi₂", "r²SCAN": 0.74, "PBEsol": 0.49, "RPBE": 0.47, "optB86b-vdW": 0.46}, {"member": "Ni₂Si", "r²SCAN": 2.77, "PBEsol": 2.79, "RPBE": 2.5, "optB86b-vdW": 2.56}, {"member": "Ni₃Si", "r²SCAN": 3.71, "PBEsol": 3.62, "RPBE": 3.21, "optB86b-vdW": 3.31}, {"member": "ZrSi₂", "r²SCAN": 0.85, "PBEsol": 0.9, "RPBE": 0.9, "optB86b-vdW": 0.86}, {"member": "NbSi₂", "r²SCAN": 2.38, "PBEsol": 2.39, "RPBE": 2.39, "optB86b-vdW": 2.3}, {"member": "MoSi₂", "note": "Its own record lists a doubt.", "r²SCAN": 3.39, "PBEsol": 3.32, "RPBE": 3.31, "optB86b-vdW": 3.19}, {"member": "Mo₃Si", "r²SCAN": 5.22, "PBEsol": 5.17, "RPBE": 5.02, "optB86b-vdW": 5.02}, {"member": "CsCl-type RuSi", "note": "In its lowest form the guest has taken a host atom's site, and pushed that atom out.", "r²SCAN": 5.13, "PBEsol": 5.24, "RPBE": 4.79, "optB86b-vdW": 4.8}, {"member": "RhSi", "r²SCAN": 0.95, "PBEsol": 1.02, "RPBE": 0.96, "optB86b-vdW": 0.89}, {"member": "Pd₂Si", "r²SCAN": -0.35, "PBEsol": -0.14, "RPBE": -0.39, "optB86b-vdW": -0.23}, {"member": "TaSi₂", "r²SCAN": 2.72, "PBEsol": 2.67, "RPBE": 2.67, "optB86b-vdW": 2.59}, {"member": "WSi₂", "note": "Its own record lists a doubt.", "r²SCAN": 3.61, "PBEsol": 3.52, "RPBE": 3.53, "optB86b-vdW": 3.41}, {"member": "IrSi", "r²SCAN": 0.47, "PBEsol": 0.51, "RPBE": 0.5, "optB86b-vdW": 0.39}]}, {"quantity": "the migration barrier as an interstitial, along the easiest direction, in eV", "methods_and_checks": [{"for": ["C49 TiSi₂", "TiSi", "TiSi₂", "Ti₅Si₃", "CoSi₂", "NiSi", "NiSi₂", "Ni₂Si", "Ni₃Si", "ZrSi₂", "NbSi₂", "MoSi₂", "Mo₃Si", "CsCl-type RuSi", "RhSi", "TaSi₂", "WSi₂", "IrSi"], "about": "Calculated in the DFT code at 0 K, at r²SCAN's structures, which began from a learned potential's search. The other methods are single points. Interstitials' barriers in compounds haven't been checked against measurements."}, {"for": ["VSi₂", "CoSi"], "about": "The other methods are single points. Interstitials' barriers in compounds haven't been checked against measurements."}], "members": [{"member": "C49 TiSi₂", "r²SCAN": 2.19, "PBEsol": 2.24, "RPBE": 2.03, "optB86b-vdW": 2.16}, {"member": "TiSi", "r²SCAN": 1.65, "PBEsol": 1.64, "RPBE": 1.56, "optB86b-vdW": 1.61}, {"member": "TiSi₂", "r²SCAN": 0.39, "PBEsol": 0.5, "RPBE": 0.39, "optB86b-vdW": 0.42}, {"member": "Ti₅Si₃", "r²SCAN": 0.2, "PBEsol": 0.22, "RPBE": 0.28, "optB86b-vdW": 0.23}, {"member": "VSi₂"}, {"member": "CoSi"}, {"member": "CoSi₂", "r²SCAN": 2.59, "PBEsol": 2.6, "RPBE": 2.41, "optB86b-vdW": 2.53}, {"member": "NiSi", "r²SCAN": 1.24, "PBEsol": 1.36, "RPBE": 1.15, "optB86b-vdW": 1.3}, {"member": "NiSi₂", "r²SCAN": 2.43, "PBEsol": 2.3, "RPBE": 2.15, "optB86b-vdW": 2.26}, {"member": "Ni₂Si", "r²SCAN": 0.68, "PBEsol": 0.66, "RPBE": 0.57, "optB86b-vdW": 0.61}, {"member": "Ni₃Si", "r²SCAN": 0.31, "PBEsol": 0.34, "RPBE": 0.22, "optB86b-vdW": 0.26}, {"member": "ZrSi₂", "r²SCAN": 2.01, "PBEsol": 2.03, "RPBE": 1.91, "optB86b-vdW": 2.07}, {"member": "NbSi₂", "r²SCAN": 1.12, "PBEsol": 1.21, "RPBE": 1.06, "optB86b-vdW": 1.12}, {"member": "MoSi₂", "note": "Its own record lists a doubt.", "r²SCAN": 2.0, "PBEsol": 1.98, "RPBE": 1.85, "optB86b-vdW": 1.89}, {"member": "Mo₃Si", "r²SCAN": 0.46, "PBEsol": 0.45, "RPBE": 0.41, "optB86b-vdW": 0.44}, {"member": "CsCl-type RuSi", "note": "In its lowest form the guest has taken a host atom's site, and pushed that atom out.", "r²SCAN": 0.44, "PBEsol": 0.2, "RPBE": 0.39, "optB86b-vdW": 0.36}, {"member": "RhSi", "r²SCAN": 1.26, "PBEsol": 1.32, "RPBE": 1.14, "optB86b-vdW": 1.29}, {"member": "TaSi₂", "r²SCAN": 1.31, "PBEsol": 1.36, "RPBE": 1.21, "optB86b-vdW": 1.26}, {"member": "WSi₂", "note": "Its own record lists a doubt.", "r²SCAN": 2.31, "PBEsol": 2.26, "RPBE": 2.12, "optB86b-vdW": 2.16}, {"member": "IrSi", "r²SCAN": 1.47, "PBEsol": 1.42, "RPBE": 1.37, "optB86b-vdW": 1.52}]}]}